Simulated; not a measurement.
{"series": "Diffusion of Cl in place of N, with one N vacancy, along grain boundaries of TaN (WC type)", "what_changes": "the boundary", "about": "These values are gathered from the members' own records, and the series may have further members that aren't given here. A pair of members is compared in the methods that have both. The methods disagree on it if two put it in opposite orders, each by more than any stated margin, and it's otherwise too close to tell if one is within that margin. Signs are counted likewise. A percentage is null where the mean size is within the margin. Agreement between methods doesn't show that they're right.", "quantities": [{"quantity": "migration barrier in the easiest direction, in eV", "methods_and_checks": ["r²SCAN forms and saddles in the DFT code, from a learned potential's search, with the other methods as single points on those structures, scaled to their own lattices. They're at 0 K, with one defect in a small periodic cell. Each migration barrier counts from the lowest state in its own cell, so a boundary that binds the mover can have a higher one than the crystal and still carry more. A migration barrier leaves out the cost of forming the defect. No antisites were sought. Too few measurements could be compared to pass or fail our migration barriers in conducting compounds. The mean error of r²SCAN was 1.56 eV for 3 loosely measured activation energies of guests in films of TiN (205% of their size, with all of ours too high). Such measurements disagree widely, and a film may have open gaps between its grains."], "members": [{"member": "(10-12) twin boundary", "r²SCAN": 3.32, "PBEsol": 3.47, "RPBE": 3.03}, {"member": "(10-11) twin boundary", "r²SCAN": 3.22, "PBEsol": 3.02, "RPBE": 2.81}, {"member": "Σ7 (21-30) twin boundary", "r²SCAN": 3.88, "PBEsol": 3.71, "RPBE": 3.5}, {"member": "(11-21) twin boundary", "r²SCAN": 4.24, "PBEsol": 3.93, "RPBE": 3.6}, {"member": "(11-22) twin boundary", "r²SCAN": 3.25, "PBEsol": 3.11, "RPBE": 2.95}], "agreement": {"margin": 0.05, "all methods": {"on_each_member's_sign": {"agree": 5, "disagree": 0}, "on_each_pair's_order": {"agree": 9, "disagree": 0, "too_close_to_tell": 1}}, "PBEsol against r²SCAN": {"on_each_member's_sign": {"agree": 5, "disagree": 0}, "on_each_pair's_order": {"agree": 9, "disagree": 0, "too_close_to_tell": 1}, "mean_difference": -0.134, "mean_absolute_difference_as_percent_of_the_mean_size": 5.4, "mean_absolute_difference_in_changes_between_members_as_percent_of_their_mean_size": 36.7}, "RPBE against r²SCAN": {"on_each_member's_sign": {"agree": 5, "disagree": 0}, "on_each_pair's_order": {"agree": 9, "disagree": 0, "too_close_to_tell": 1}, "mean_difference": -0.404, "mean_absolute_difference_as_percent_of_the_mean_size": 11.3, "mean_absolute_difference_in_changes_between_members_as_percent_of_their_mean_size": 30.3}}}, {"quantity": "segregation energy of the lowest state, in eV (negative where it's bound)", "methods_and_checks": ["r²SCAN forms and saddles in the DFT code, from a learned potential's search, with the other methods as single points on those structures, scaled to their own lattices. They're at 0 K, with one defect in a small periodic cell. Each migration barrier counts from the lowest state in its own cell, so a boundary that binds the mover can have a higher one than the crystal and still carry more. A migration barrier leaves out the cost of forming the defect. No antisites were sought. Too few measurements could be compared to pass or fail our migration barriers in conducting compounds. The mean error of r²SCAN was 1.56 eV for 3 loosely measured activation energies of guests in films of TiN (205% of their size, with all of ours too high). Such measurements disagree widely, and a film may have open gaps between its grains."], "members": [{"member": "(10-12) twin boundary", "note": "For Cl in place of N, with one N vacancy, in the perfect crystal: the final single point at its lowest form is magnetic, which lowers it by 0.13 eV in r²SCAN, and it wasn't relaxed in that state.", "r²SCAN": -4.56, "PBEsol": -4.35, "RPBE": -4.28}, {"member": "(10-11) twin boundary", "note": "For Cl in place of N, with one N vacancy, in the perfect crystal: the final single point at its lowest form is magnetic, which lowers it by 0.13 eV in r²SCAN, and it wasn't relaxed in that state.", "r²SCAN": -2.65, "PBEsol": -2.62, "RPBE": -2.46}, {"member": "Σ7 (21-30) twin boundary", "note": "For Cl in place of N, with one N vacancy, in the perfect crystal: the final single point at its lowest form is magnetic, which lowers it by 0.13 eV in r²SCAN, and it wasn't relaxed in that state.", "r²SCAN": -5.4, "PBEsol": -5.19, "RPBE": -4.94}, {"member": "(11-21) twin boundary", "note": "For Cl in place of N, with one N vacancy, in the perfect crystal: the final single point at its lowest form is magnetic, which lowers it by 0.13 eV in r²SCAN, and it wasn't relaxed in that state.", "r²SCAN": -4.1, "PBEsol": -4.02, "RPBE": -3.93}, {"member": "(11-22) twin boundary", "note": "For Cl in place of N, with one N vacancy, in the perfect crystal: the final single point at its lowest form is magnetic, which lowers it by 0.13 eV in r²SCAN, and it wasn't relaxed in that state.", "r²SCAN": -5.2, "PBEsol": -5.01, "RPBE": -4.85}], "agreement": {"margin": 0.05, "all methods": {"on_each_member's_sign": {"agree": 5, "disagree": 0}, "on_each_pair's_order": {"agree": 10, "disagree": 0}}, "PBEsol against r²SCAN": {"on_each_member's_sign": {"agree": 5, "disagree": 0}, "on_each_pair's_order": {"agree": 10, "disagree": 0}, "mean_difference": 0.144, "mean_absolute_difference_as_percent_of_the_mean_size": 3.3, "mean_absolute_difference_in_changes_between_members_as_percent_of_their_mean_size": 7.4}, "RPBE against r²SCAN": {"on_each_member's_sign": {"agree": 5, "disagree": 0}, "on_each_pair's_order": {"agree": 10, "disagree": 0}, "mean_difference": 0.29, "mean_absolute_difference_as_percent_of_the_mean_size": 6.6, "mean_absolute_difference_in_changes_between_members_as_percent_of_their_mean_size": 11.2}}}, {"quantity": "migration barrier in the easiest direction less the perfect crystal's, in eV", "methods_and_checks": ["r²SCAN forms and saddles in the DFT code, from a learned potential's search, with the other methods as single points on those structures, scaled to their own lattices. They're at 0 K, with one defect in a small periodic cell. Each migration barrier counts from the lowest state in its own cell, so a boundary that binds the mover can have a higher one than the crystal and still carry more. A migration barrier leaves out the cost of forming the defect. No antisites were sought. Too few measurements could be compared to pass or fail our migration barriers in conducting compounds. The mean error of r²SCAN was 1.56 eV for 3 loosely measured activation energies of guests in films of TiN (205% of their size, with all of ours too high). Such measurements disagree widely, and a film may have open gaps between its grains."], "members": [{"member": "(10-12) twin boundary", "note": "For Cl in place of N, with one N vacancy, in the perfect crystal: the final single point at its lowest form is magnetic, which lowers it by 0.13 eV in r²SCAN, and it wasn't relaxed in that state.", "r²SCAN": -0.92, "PBEsol": -0.28, "RPBE": -0.61}, {"member": "(10-11) twin boundary", "note": "For Cl in place of N, with one N vacancy, in the perfect crystal: the final single point at its lowest form is magnetic, which lowers it by 0.13 eV in r²SCAN, and it wasn't relaxed in that state.", "r²SCAN": -1.02, "PBEsol": -0.72, "RPBE": -0.83}, {"member": "Σ7 (21-30) twin boundary", "note": "For Cl in place of N, with one N vacancy, in the perfect crystal: the final single point at its lowest form is magnetic, which lowers it by 0.13 eV in r²SCAN, and it wasn't relaxed in that state.", "r²SCAN": -0.36, "PBEsol": -0.03, "RPBE": -0.13}, {"member": "(11-21) twin boundary", "note": "For Cl in place of N, with one N vacancy, in the perfect crystal: the final single point at its lowest form is magnetic, which lowers it by 0.13 eV in r²SCAN, and it wasn't relaxed in that state.", "r²SCAN": 0.0, "PBEsol": 0.19, "RPBE": -0.04}, {"member": "(11-22) twin boundary", "note": "For Cl in place of N, with one N vacancy, in the perfect crystal: the final single point at its lowest form is magnetic, which lowers it by 0.13 eV in r²SCAN, and it wasn't relaxed in that state.", "r²SCAN": -0.99, "PBEsol": -0.63, "RPBE": -0.68}], "agreement": {"margin": 0.05, "all methods": {"on_each_member's_sign": {"agree": 3, "disagree": 0, "too_close_to_tell": 2}, "on_each_pair's_order": {"agree": 9, "disagree": 0, "too_close_to_tell": 1}}, "PBEsol against r²SCAN": {"on_each_member's_sign": {"agree": 3, "disagree": 0, "too_close_to_tell": 2}, "on_each_pair's_order": {"agree": 9, "disagree": 0, "too_close_to_tell": 1}, "mean_difference": 0.364, "mean_absolute_difference_as_percent_of_the_mean_size": 55.3, "mean_absolute_difference_in_changes_between_members_as_percent_of_their_mean_size": 36.0}, "RPBE against r²SCAN": {"on_each_member's_sign": {"agree": 4, "disagree": 0, "too_close_to_tell": 1}, "on_each_pair's_order": {"agree": 9, "disagree": 0, "too_close_to_tell": 1}, "mean_difference": 0.2, "mean_absolute_difference_as_percent_of_the_mean_size": 32.8, "mean_absolute_difference_in_changes_between_members_as_percent_of_their_mean_size": 30.7}}}, {"quantity": "activation energy of that mover's dilute flux in the easiest direction less the perfect crystal's, in eV (with the segregation energy counted)", "methods_and_checks": ["r²SCAN forms and saddles in the DFT code, from a learned potential's search, with the other methods as single points on those structures, scaled to their own lattices. They're at 0 K, with one defect in a small periodic cell. Each migration barrier counts from the lowest state in its own cell, so a boundary that binds the mover can have a higher one than the crystal and still carry more. A migration barrier leaves out the cost of forming the defect. No antisites were sought. Too few measurements could be compared to pass or fail our migration barriers in conducting compounds. The mean error of r²SCAN was 1.56 eV for 3 loosely measured activation energies of guests in films of TiN (205% of their size, with all of ours too high). Such measurements disagree widely, and a film may have open gaps between its grains."], "members": [{"member": "(10-12) twin boundary", "note": "For Cl in place of N, with one N vacancy, in the perfect crystal: the final single point at its lowest form is magnetic, which lowers it by 0.13 eV in r²SCAN, and it wasn't relaxed in that state.", "r²SCAN": -5.48, "PBEsol": -4.63, "RPBE": -4.88}, {"member": "(10-11) twin boundary", "note": "For Cl in place of N, with one N vacancy, in the perfect crystal: the final single point at its lowest form is magnetic, which lowers it by 0.13 eV in r²SCAN, and it wasn't relaxed in that state.", "r²SCAN": -3.67, "PBEsol": -3.34, "RPBE": -3.29}, {"member": "Σ7 (21-30) twin boundary", "note": "For Cl in place of N, with one N vacancy, in the perfect crystal: the final single point at its lowest form is magnetic, which lowers it by 0.13 eV in r²SCAN, and it wasn't relaxed in that state.", "r²SCAN": -5.77, "PBEsol": -5.22, "RPBE": -5.08}, {"member": "(11-21) twin boundary", "note": "For Cl in place of N, with one N vacancy, in the perfect crystal: the final single point at its lowest form is magnetic, which lowers it by 0.13 eV in r²SCAN, and it wasn't relaxed in that state.", "r²SCAN": -4.1, "PBEsol": -3.83, "RPBE": -3.97}, {"member": "(11-22) twin boundary", "note": "For Cl in place of N, with one N vacancy, in the perfect crystal: the final single point at its lowest form is magnetic, which lowers it by 0.13 eV in r²SCAN, and it wasn't relaxed in that state.", "r²SCAN": -6.19, "PBEsol": -5.64, "RPBE": -5.54}], "agreement": {"margin": 0.05, "all methods": {"on_each_member's_sign": {"agree": 5, "disagree": 0}, "on_each_pair's_order": {"agree": 10, "disagree": 0}}, "PBEsol against r²SCAN": {"on_each_member's_sign": {"agree": 5, "disagree": 0}, "on_each_pair's_order": {"agree": 10, "disagree": 0}, "mean_difference": 0.51, "mean_absolute_difference_as_percent_of_the_mean_size": 10.1, "mean_absolute_difference_in_changes_between_members_as_percent_of_their_mean_size": 20.6}, "RPBE against r²SCAN": {"on_each_member's_sign": {"agree": 5, "disagree": 0}, "on_each_pair's_order": {"agree": 10, "disagree": 0}, "mean_difference": 0.49, "mean_absolute_difference_as_percent_of_the_mean_size": 9.7, "mean_absolute_difference_in_changes_between_members_as_percent_of_their_mean_size": 20.7}}}]}